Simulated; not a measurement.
{"film": "amorphous Ga–Zn oxide (Ga:Zn = 1:5)", "defect": "one H in an oxygen vacancy", "series": "Single H atoms in oxygen vacancies in amorphous Ga–Zn oxide (Ga:Zn = 1:5), from site to site", "method": "Plane-wave PAW DFT in our DFT code, at the one k-point (¼, ¼, ¼) and at the film's own fixed lattice. r²SCAN found the structures, with the middle of a smooth cutoff at 330 eV in the searches and then at 540 eV. HSE06, DD-PBE0 and HISS are single points at those structures, at 510 eV. DD-PBE0 has 1/ε∞ = 0.288 of exact exchange, by the film's calculated ε∞, and HISS is a double range-separated hybrid. An even number of electrons was relaxed without spin, and then tested for a lower magnetic state in r²SCAN, but in the hybrids only at saddles with a narrow gap. \"HSE06, relaxed\" is no single point, but has each structure converged again in HSE06. At each charge DFT relaxed starting structures about the site, and for a full shell that stayed there a learned potential proposed more. The lowest form at the site was taken, which needn't be the lowest in the cell. Where hops were searched, it then settled, step by step, into any lower minimum that it reaches with its electrons kept, either over less than 0.2 eV or, if that minimum is no hop away, by a way no higher than its lowest hop. Values are for the settled form unless they say otherwise. Only forms with the H on metal were searched, and a hydroxyl beside trapped electrons may lie lower. Further electrons count as the defect's if a metal within 4.2 Å of the H has a good share of them, so their trap may be a new bond beside it. Some starts at −1 moved metals or an O by 1 to 3 Å to make room for one, and how fast such a form arises is unknown. The learned potential followed up only the first round of those starts, and only where that gave a new or lower form. A hop moves an O or H by over 1.5 Å to another site, or changes what an H is bonded to. It keeps any trapped electrons at every minimum and saddle on its way, and in r²SCAN has a barrier back of at least 0.15 eV. Its barrier is r²SCAN's highest saddle over the start, with no zero-point energy or correction for images. Where it has several, those within 0.1 eV of that one were tested too, and some lower ones, as where its prefactor is large. Its rate adds the waiting time over any of them that lengthens the wait by a quarter or more in some method. An untested one may still be the slowest. A rate is along that one way, and counts no time in any minimum but the start. A hop's end may fall further. A single hop may be undone, so these aren't the activation energies of diffusion. Climbing-image nudged elastic bands (NEBs) ran towards the likeliest neighbouring minima. A saddle was sought at each hump, and any that converged was relaxed down both sides, until saddles, or NEBs with no hump, joined the two ends, or a few rounds had run. The lowest hops found are given, with each sort of end in turn. Rates are from harmonic transition-state theory with quantum modes and no thermal expansion, times Skodje and Truhlar's tunnelling factor for a parabolic barrier. A prefactor is one saddle's rate divided by exp(−barrier/kT), so it includes the zero-point energy, which the barrier leaves out. Every method's rate has r²SCAN's prefactor, in which any other mode within 15 cm⁻¹ of zero counts as 15. The modes are the whole cell's, at the lower cutoff. Structures and charges are r²SCAN's. In, Ga and Zn count as bonded to O within 2.65, 2.35 and 2.5 Å, and to H within 2.45, 2.2 and 2.25. A bond to O is broken or made if it passes that by 0.15 Å on both sides. Coordinates are in Å from the O, the vacant site, the H or the middle of two H.", "film's_making": "The film is modelled by 7 cubic, periodic and stoichiometric cells of 150 atoms, with no surface and no hydrogen of their own. A learned potential cooled each from a melt, at 30 K/ps from 1,900 to 700 K, at no pressure. Most compositions were cooled more slowly, but those like this one then tend to crystallise. 1 more of this film's cells was dropped for beginning to crystallise. r²SCAN relaxed the cells to zero pressure, though a cube keeps a shear stress of about 1 GPa, and aged them: it put a vacancy (neutral, and +2) or a proton at each O, or a hydride beside each metal atom, relaxed, undid that and relaxed again, and kept any form that was over 0.04 eV lower with no O–O or metal–metal bond. A wider search can still find lower ones. A sputtered or ALD film isn't made so, and its structure may differ.", "known_errors": "At 34 sites r²SCAN's search was repeated with twice the effort and another seed. Of their 50 lowest barriers, 37 stayed within 0.05 eV. The rest moved by a median of 24%, and three several-fold, mostly as the defect began in another form. At the full cutoff and with opposite finite differences, 12 hops' r²SCAN prefactors moved by 0.08 of a decade (root mean square; 20%), but the harmonic approximation itself wasn't tested. Converged again in cells eight times as large, in r²SCAN at the lower cutoff, 61 barriers moved by 0.10 eV (root mean square; 12% of their mean), and most where the defect rearranges the film widely. Nine more had saddles whose filled level lay over r²SCAN's conduction edge or within 0.3 eV of it, and at least four of those ionised. Even with their electrons kept at the defect, the nine fell by 25% on average (17% in HSE06 at those structures), and two by over 75%. At the same structures, 31 r²SCAN barriers differed in VASP by 0.05 eV (root mean square; 6%). Against the RPA at the same structures, 36 barriers of defects with H were on average 12% lower in r²SCAN, and 7 to 8% in HSE06 and DD-PBE0, while HISS's scattered by 12%. For 24 of bare vacancies, the root mean square difference was 5% in HSE06 and DD-PBE0, 10% in r²SCAN and 14% in HISS.", "lab_check": "We found no measured barrier or rate that is known to be this defect's, so these values are unchecked. Models of films' anneals and transistors' drift that were built on like calculations have missed their tests against measurements.", "cell": {"atoms": "Ga12 Zn60 O78", "side_Å": 12.43, "film's_density_g/cm³": 5.27}, "site": "cell 2, site 108 (Zn4), an O that was chosen at random, apart from its cell's others, but its defect then led to a lower form of the cell, in which it needn't be a typical one", "charges": [{"charge": "+1", "start": {"vacant_O_site_in_the_perfect_film": {"its_metals_(and_how_many_O_each_has)": "Zn at 1.96 Å (3 O), Zn at 1.96 Å (4 O), Zn at 1.97 Å (4 O), Zn at 2.24 Å (5 O)", "Bader_charge_e": -1.27, "electron's_potential_energy_over_the_mean_at_O_eV": 0.28}, "hydrogen_is": "H on metal", "hydrogen": [{"nearest_O_Å": 2.89, "its_metals": "Zn at 1.67 Å (3 O), Zn at 1.68 Å (3 O)", "Bader_charge_e": -0.43}]}, "search": "49 relaxations at neighbouring places, 25 NEBs and 29 saddles", "hops": [{"hop": "from H on metal to a hydroxyl", "saddles_on_the_way": 2, "H_moves_Å": [1.94], "film's_change": {"furthest_move": "O by 1.03 Å", "move_over_0.5_Å": "3 O and 5 Zn", "bonds_broken": "5 Zn–O", "bonds_made": "2 Zn–O"}, "saddle": {"its_unstable_mode_moves_most": "H", "hydrogen": [{"nearest_O_Å": 1.444, "next_O_Å": 2.68, "between_those_O_Å": 2.84, "nearest_O's_metals": "Zn at 1.94 Å (4 O), Zn at 1.98 Å (4 O), Zn at 1.99 Å (4 O)", "its_metals": "Zn at 1.83 Å (3 O), Zn at 2.07 Å (3 O)", "Bader_charge_e": 0.02}], "atoms_within_3.5_Å_of_the_moving_H_xyz": "H 0.00 0.00 0.00; O 0.39 0.15 1.38; Zn 0.62 0.36 -1.68; Zn -1.49 -0.95 -1.09; Zn -1.34 -0.69 1.91; O 2.06 1.69 -0.33; Zn 1.23 1.89 1.58; Zn 1.44 -1.35 2.13; O -2.63 -1.29 0.53; Zn 0.33 -3.06 0.30; O -0.35 -2.36 2.00; O 1.55 -1.42 -2.30; O -0.90 -2.87 -1.21; O 2.18 -2.50 0.60", "imaginary_wavenumber_cm⁻¹": 1237}, "end": {"hydrogen_is": "a hydroxyl", "hydrogen": [{"nearest_O_Å": 0.979, "next_O_Å": 2.35, "between_those_O_Å": 2.8, "nearest_O's_metals": "Zn at 2.03 Å (4 O), Zn at 2.03 Å (4 O), Zn at 2.12 Å (4 O)", "Bader_charge_e": 0.56}], "trapped_electrons": {"of_the_highest_filled_level": "Zn with 2 O has 21% (and gains 0.61 e), Zn with 3 O has 19% (and gains 0.48 e)", "closest_of_those_metals": "Zn–Zn at 2.39 Å, against 3.22 in the perfect film"}}, "end_over_the_start_eV": {"r²SCAN": 0.21, "HSE06": 0.13, "DD-PBE0": 0.15, "HISS": 0.21, "HSE06, relaxed": 0.13}, "barrier_eV": {"r²SCAN": 1.03, "HSE06": 1.08, "DD-PBE0": 1.14, "HISS": 1.3, "HSE06, relaxed": 1.08}, "barrier's_range_across_methods": {"eV": 0.27, "percent_of_their_mean": 24}, "zero-point_change_eV": -0.09, "rates": {"100 °C": {"prefactor_THz": 680.0, "log10_of_the_rate_per_second": {"r²SCAN": 1.0, "HSE06": 0.3, "DD-PBE0": -0.5, "HISS": -2.7, "HSE06, relaxed": 0.3}, "range_in_decades": 3.7, "H's_rate_over_D's": 4.0}, "250 °C": {"prefactor_THz": 200.0, "log10_of_the_rate_per_second": {"r²SCAN": 4.4, "HSE06": 3.9, "DD-PBE0": 3.4, "HISS": 1.8, "HSE06, relaxed": 3.9}, "range_in_decades": 2.6, "H's_rate_over_D's": 2.3}, "400 °C": {"prefactor_THz": 130.0, "log10_of_the_rate_per_second": {"r²SCAN": 6.4, "HSE06": 6.0, "DD-PBE0": 5.6, "HISS": 4.4, "HSE06, relaxed": 6.0}, "range_in_decades": 2.0, "H's_rate_over_D's": 1.9}}}, {"hop": "H moves among the metals", "saddles_on_the_way": 1, "H_moves_Å": [2.15], "film's_change": {"furthest_move": "Zn by 0.78 Å", "move_over_0.5_Å": "2 Zn", "bonds_made": "1 Zn–O"}, "saddle": {"its_unstable_mode_moves_most": "H", "hydrogen": [{"nearest_O_Å": 2.578, "its_metals": "Zn at 1.67 Å (4 O)", "Bader_charge_e": -0.44}], "atoms_within_3.5_Å_of_the_moving_H_xyz": "H 0.00 0.00 0.00; Zn 0.40 -1.10 1.19; Zn -0.53 -1.97 -1.41; Zn -0.23 1.12 2.28; O -1.36 -2.17 0.29; O 2.34 -0.48 1.22; O -0.70 -0.61 2.98; Zn -1.89 1.52 -2.06; O -2.98 0.12 -1.29; O 1.27 2.26 2.04; Zn -3.04 -1.28 -0.03; O -1.92 1.96 2.04; Zn 2.87 1.28 1.40", "imaginary_wavenumber_cm⁻¹": 376}, "end": {"hydrogen_is": "H on metal", "hydrogen": [{"nearest_O_Å": 2.662, "its_metals": "Zn at 1.71 Å (3 O), Zn at 1.75 Å (4 O)", "Bader_charge_e": -0.43}]}, "end_over_the_start_eV": {"r²SCAN": 0.94, "HSE06": 1.01, "DD-PBE0": 1.01, "HISS": 1.07, "HSE06, relaxed": 1.01}, "barrier_eV": {"r²SCAN": 1.24, "HSE06": 1.32, "DD-PBE0": 1.33, "HISS": 1.42, "HSE06, relaxed": 1.31}, "barrier's_range_across_methods": {"eV": 0.18, "percent_of_their_mean": 14}, "zero-point_change_eV": -0.07, "rates": {"100 °C": {"prefactor_THz": 220.0, "log10_of_the_rate_per_second": {"r²SCAN": -2.4, "HSE06": -3.5, "DD-PBE0": -3.7, "HISS": -4.8, "HSE06, relaxed": -3.4}, "range_in_decades": 2.4, "H's_rate_over_D's": 1.9}, "250 °C": {"prefactor_THz": 150.0, "log10_of_the_rate_per_second": {"r²SCAN": 2.3, "HSE06": 1.5, "DD-PBE0": 1.3, "HISS": 0.5, "HSE06, relaxed": 1.5}, "range_in_decades": 1.7, "H's_rate_over_D's": 1.6}, "400 °C": {"prefactor_THz": 130.0, "log10_of_the_rate_per_second": {"r²SCAN": 4.8, "HSE06": 4.3, "DD-PBE0": 4.1, "HISS": 3.5, "HSE06, relaxed": 4.3}, "range_in_decades": 1.4, "H's_rate_over_D's": 1.5}}}, {"hop": "from H on metal to a hydroxyl", "saddles_on_the_way": 2, "H_moves_Å": [2.23], "film's_change": {"furthest_move": "Zn by 1.28 Å", "move_over_0.5_Å": "5 Zn and 2 O", "bonds_broken": "5 Zn–O", "bonds_made": "4 Zn–O"}, "saddle": {"its_unstable_mode_moves_most": "H", "hydrogen": [{"nearest_O_Å": 1.597, "its_metals": "Zn at 1.69 Å (2 O), Zn at 2.12 Å (3 O)", "Bader_charge_e": -0.02}], "atoms_within_3.5_Å_of_the_moving_H_xyz": "H 0.00 0.00 0.00; O 0.47 0.76 -1.32; Zn 0.74 -0.05 1.51; Zn -1.30 -1.47 0.79; O 1.77 -2.21 -0.18; O -2.57 -1.21 -0.67; Zn 2.39 1.13 -1.49; Zn -0.12 2.65 -1.49; Zn -0.16 0.24 -3.13; O 2.23 1.20 1.93; Zn -2.92 1.31 -0.03; O -1.72 2.67 -0.44", "imaginary_wavenumber_cm⁻¹": 1033}, "end": {"hydrogen_is": "a hydroxyl", "hydrogen": [{"nearest_O_Å": 0.973, "next_O_Å": 2.86, "between_those_O_Å": 3.45, "nearest_O's_metals": "Zn at 2.04 Å (4 O), Zn at 2.06 Å (4 O), Zn at 2.07 Å (4 O)", "Bader_charge_e": 0.56}], "trapped_electrons": {"of_the_highest_filled_level": "Zn with 2 O has 24% (and gains 0.73 e), Zn with 3 O has 17% (and gains 0.40 e)", "closest_of_those_metals": "Zn–Zn at 2.47 Å, against 3.22 in the perfect film"}}, "end_over_the_start_eV": {"r²SCAN": 0.19, "HSE06": 0.09, "DD-PBE0": 0.11, "HISS": 0.18, "HSE06, relaxed": 0.09}, "barrier_eV": {"r²SCAN": 1.42, "HSE06": 1.45, "DD-PBE0": 1.49, "HISS": 1.58, "HSE06, relaxed": 1.45}, "barrier's_range_across_methods": {"eV": 0.17, "percent_of_their_mean": 11}, "zero-point_change_eV": -0.06, "rates": {"100 °C": {"prefactor_THz": 140.0, "log10_of_the_rate_per_second": {"r²SCAN": -5.0, "HSE06": -5.4, "DD-PBE0": -6.0, "HISS": -7.3, "HSE06, relaxed": -5.4}, "range_in_decades": 2.2, "H's_rate_over_D's": 2.9}, "250 °C": {"prefactor_THz": 65.0, "log10_of_the_rate_per_second": {"r²SCAN": 0.2, "HSE06": -0.1, "DD-PBE0": -0.5, "HISS": -1.4, "HSE06, relaxed": -0.1}, "range_in_decades": 1.6, "H's_rate_over_D's": 2.0}, "400 °C": {"prefactor_THz": 48.0, "log10_of_the_rate_per_second": {"r²SCAN": 3.1, "HSE06": 2.8, "DD-PBE0": 2.5, "HISS": 1.8, "HSE06, relaxed": 2.9}, "range_in_decades": 1.2, "H's_rate_over_D's": 1.7}}}]}], "note_on_the_runs": "A run of rough relaxations has up to four, with the time of all and the steps of the longest.", "run_times": ["rough r²SCAN relaxations of a search, in our DFT code, 53 runs (150 atoms): 351 to 4,229 s each on 4 vCPUs (AMD EPYC, Intel Xeon).", "rough r²SCAN bands, with their saddles and descents, in our DFT code, 42 runs (150 atoms): 193 to 7,190 s each on 4 vCPUs (AMD EPYC, Intel Xeon).", "rough r²SCAN bands, with their saddles and descents, in our DFT code, 9 runs (150 atoms): 239 to 1,307 s each on 8 vCPUs (AMD EPYC, Intel Xeon).", "rough r²SCAN relaxations of a search, in our DFT code, 14 runs (150 atoms): 21 to 43 s each on one H100.", "rough r²SCAN bands, with their saddles and descents, in our DFT code, 25 runs (150 atoms): 14 to 80 s each on one H100.", "r²SCAN saddle search and single point, in our DFT code, 3 runs (150 atoms): 21 to 22 s each on one H100.", "single points in HSE06, DD-PBE0, HISS, with the search for lower states, in our DFT code, 6 runs (150 atoms): 35 to 61 s each on one H100.", "HSE06 saddle search and single point, in our DFT code, 3 runs (150 atoms): 24 to 26 s each on one H100.", "r²SCAN relaxation and single point, in our DFT code, 3 runs (150 atoms): 13 to 22 s each on one H100.", "HSE06 relaxation and single point, in our DFT code, 3 runs (150 atoms): 25 to 32 s each on one H100.", "the whole cell's rough r²SCAN force constants, by finite differences, in our DFT code, 4 runs (150 atoms): 133 to 179 s each on one H100."]}